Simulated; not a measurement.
{"material": "Fd-3m YPt₂(111) on R3m InSe(0001)", "family": "metals on semiconductors and insulators", "design": {"substrate": "InSe R3m", "film": "YPt2", "fit": 1}, "method": "One abrupt interface between two stoichiometric slabs in vacuum, at 0 K, with the film strained to the substrate. Indices are on the axes of each space group's standard setting. Each crystal was relaxed beforehand in r²SCAN+rVV10 in VASP. The learned potential PET-MAD ranked its faces and endings, and with D3 chose the arrangement, and but for magnetic metals and some other magnets set the film's thinning and inner displacements and each slab's far face, which DFT holds as they are. r²SCAN+rVV10 in our DFT code (PAW, 480 eV, dipole correction) relaxed up to 6 Å on each side of the interface, and the same atoms of each slab alone, for up to three pairs of endings. The values are those of the pair with the highest work of separation less the cost of its two cuts, which is the potential's less what the bare slabs gain in DFT. Band edges are those of the unstrained bulk crystals in HSE06, plus any spin–orbit shift from r²SCAN in VASP, lined up by the atoms' potentials in each slab's middle, and followed to the interface along any field there.", "check_against_measurements": {"summary": "The barriers were compared with published measurements on 249 pairs, whatever face was measured and with a pair's two barriers related by its measured gap, and were 0.45 eV off for electrons and 0.53 for holes (root mean square), with the largest misses on wide gaps. Their differences between two substrates under one metal beat predicting none, though for electrons only narrowly without the gaps of over 5 eV, but those between two metals on one substrate didn't: they were 0.44 eV off against 0.38, though 70% of those measured at 0.2 eV or more had the right sign. The works were compared with those of 62 pairs, mostly from liquid drops on ceramics or glass and then raised by 28% (the median by which the solid metals' calculated surface energies exceed their liquids' measured surface tensions), and were 0.76 J/m² too high on average, most of all on nitrides, SiC and diamond, and their differences were worse than predicting none (1.04 against 0.54 J/m²). The dipole is unchecked. Where two metals' barriers were calculated to differ by 0.65 eV or more, the measured difference was typically a third of that, so a ranking of metals is the calculation's, and may not hold in real contacts. The 25 electron barriers that were calculated at 0.6 eV or less, with 1.5 eV or more for holes, were 0.5 eV too low on average. About a fifth of the library was added after this comparison: most of its magnets, ordered alloys and semimetals, every crystal of over 24 atoms, and those with Pr, Nd or a noble gas. Eleven electron barriers with those metals, seven of them Cr's, were then 0.77 eV off, or 0.43 without Cr on BN, which was 2.2 eV too low. Three more were stopped unfinished.", "properties": {"electron barrier": {"bar": "missed, with an error in a change of substrate of 0.63 eV, against a bar of 0.40 and 1.31 for predicting no change", "least_change_taken_as_resolved": "0.65 eV"}, "hole barrier": {"bar": "missed, with an error in a change of substrate of 0.80 eV, against a bar of 0.40 and 1.71 for predicting no change", "least_change_taken_as_resolved": "0.8 eV"}}, "failed": {"a barrier's change between two metals on one substrate": "an error of 0.44 eV, against a bar of 0.40 and 0.38 for predicting no change", "work of separation": "an error in a change of 1.04 J/m², against a bar of 0.45 and 0.54 for predicting no change"}}, "known_limit": "Against measurements of liquid metals on crystals with a gap, this method's works of separation did worse than predicting no change. They are those of ideal, clean faces, and can be many times the measured ones, above all on diamond, SiC and nitrides. Our DFT code often warns that a k-mesh, which is shifted off Γ, lacks the crystal's symmetry. For 107 bulk crystals with that warning, the HSE06 gaps were within 0.1 eV of VASP's. Its effect on the slabs is untested.", "warnings": ["Nothing tests how far the two crystals would react in time, or whether this interface could be grown. Other faces, endings or oxygen contents can give very different values."], "caution": "Some of these results are doubtful; see the notes after them.", "substrate": {"formula": "InSe", "space_group": "R3m", "lattice_lengths_A": [4.022, 4.022, 25.297], "face": "(0001)", "cells_in_the_ending": 1, "outer_planes_before_relaxing": "Se, In at 1.3 Å", "on_the_relaxed_bare_face": "each element's outermost atom lies at a depth of 0.0 Å for Se and 1.3 Å for In", "hse06_gap_eV": 1.12, "r2scan_rvv10_gap_without_spin_orbit_coupling_eV": 0.8, "spin_orbit_coupling_included": true, "bare_ionisation_energy_eV": 5.68, "bare_electron_affinity_eV": 4.55}, "film": {"formula": "YPt2", "space_group": "Fd-3m", "lattice_lengths_A": [7.633, 7.633, 7.633], "face": "(111)", "cells_in_the_ending": 1, "outer_planes_before_relaxing": "Y, Pt at 0.6 Å, Y at 1.1 Å, Pt₃ at 2.8 Å", "on_the_relaxed_bare_face": "each element's outermost atom lies at a depth of 0.0 Å for Y and 0.5 Å for Pt", "note": "The lattice lengths are the unstrained crystal's, and the bare levels the strained film's.", "bare_work_function_eV": 3.8}, "fit": "4 cells of YPt₂(111) on 7 of InSe(0001), with [01-1] along [41-50], in 98.1 Å² and 156 atoms; the film is strained by −1.4% and −1.4% in the plane and +1.2% along its normal", "values": {"electron_barrier_eV": 0.59, "hole_barrier_eV": 0.53, "work_of_separation_J_per_m2": 1.47, "shortest_distance_across_A": 2.46, "interface_dipole_eV": -1.34}, "standard_errors": {}, "definitions": {"electron_barrier_eV": "The substrate's conduction edge less the Fermi level.", "hole_barrier_eV": "The Fermi level less the substrate's valence edge.", "work_of_separation_J_per_m2": "The energy to part the interface into two relaxed slabs, with the film still strained.", "shortest_distance_across_A": "The shortest distance between an atom of the substrate and one of the film.", "interface_dipole_eV": "How far joining raises the film's levels against the substrate's, from where a common vacuum level puts them."}, "search": ["the learned potential PET-MAD, with D3's dispersion, relaxed 48 placings of 3 pairs of endings, and has a work of separation of 1.54 J/m² for this one", "InSe ends, before relaxing and in one cell of its face, in Se, In at 1.3 Å", "YPt₂ ends, before relaxing and in one cell of its face, in Y, Pt at 0.6 Å, Y at 1.1 Å, Pt₃ at 2.8 Å"], "other_endings": ["in the same DFT with YPt₂ ending in Y, Pt₃ at 1.7 Å, which ranks 0.67 J/m² behind: electron barrier −0.37 eV, hole barrier 1.49 eV, dipole −1.55 eV and work of separation 0.77 J/m², with a bare work function of 2.64 eV for YPt₂ and Y–Se nearest across (its joined cell's furthest atom, of In, moved 0.33 Å; less sure, for charge in r²SCAN's own bands and a negative barrier)", "in the same DFT with YPt₂ ending in Pt₃, Y at 1.7 Å, Pt at 2.2 Å, Y at 2.8 Å, which ranks 0.70 J/m² behind: electron barrier −0.10 eV, hole barrier 1.22 eV, dipole +0.50 eV and work of separation 0.74 J/m², with a bare work function of 4.96 eV for YPt₂ and Pt–Se nearest across (its joined cell's furthest atom, of Y, moved 0.29 Å; less sure, for charge in r²SCAN's own bands and a negative barrier)"], "bonding": "shortest distance across 2.46 Å (Pt–Se, the film's atom first); contacts within 1.17 times their covalent radii and 0.7 Å of both atoms' shortest: Pt–Se 4.1 per nm² at 2.46–2.54 Å, Y–Se 17.3 per nm² at 2.75–3.40 Å, Y–In 1.0 per nm² at 3.13 Å", "structure": {"cell_A": [[-2.011, 10.449, 0.0], [-8.044, -6.966, 0.0], [0.0, 0.0, 50.4]], "symbols": "Se In In Se Se In In Se Se In In Se Se In In Se Se In In Se Se In In Se Se In In Se Se In In Se Se In In Se Se In In Se Se In In Se Se In In Se Se In In Se Se In In Se Se In In Se Se In In Se Se In In Se Se In In Se Se In In Se Se In In Se Se In In Se Pt Pt Pt Y Pt Y Pt Pt Pt Y Pt Y Pt Pt Pt Y Pt Y Pt Pt Pt Y Pt Y Pt Pt Pt Y Pt Y Pt Pt Pt Y Pt Y Pt Pt Pt Y Pt Y Pt Pt Pt Y Pt Y Pt Pt Pt Y Pt Y Pt Pt Pt Y Pt Y Pt Pt Pt Y Pt Y Pt Pt Pt Y Pt Y", "substrate_atoms": 84, "positions_from_the_learned_potential_A": [[-4.02, 0.01, 7.14], [-6.03, -1.15, 8.41], [-6.03, -1.16, 11.21], [-4.02, 6.97, 12.48], [-6.03, -1.16, 15.58], [-4.02, -2.32, 16.85], [-4.02, -2.32, 19.64], [-6.03, -1.16, 20.91], [-4.02, -2.32, 24.02], [-6.04, -3.5, 25.3], [-8.39, 0.78, 28.01], [-3.94, -0.64, 30.48], [-6.03, 3.49, 7.14], [-8.04, 2.33, 8.41], [-8.04, 2.32, 11.21], [-4.02, 0.0, 12.48], [-8.04, 2.32, 15.58], [-6.03, 1.16, 16.85], [-6.03, 1.16, 19.64], [-8.04, 2.32, 20.91], [-6.03, 1.16, 24.02], [-8.1, -0.01, 25.32], [-0.84, 0.27, 28.01], [-6.68, 2.5, 30.71], [-2.01, 3.49, 7.14], [-4.02, 2.33, 8.41], [-4.02, 2.32, 11.21], [-0.0, 0.0, 12.48], [-4.02, 2.32, 15.58], [-2.01, 1.16, 16.85], [-2.01, 1.16, 19.64], [-4.02, 2.32, 20.91], [-2.01, 1.16, 24.02], [-4.06, -0.04, 25.25], [-6.05, 2.39, 27.95], [-1.04, 2.13, 30.34], [-4.02, 6.97, 7.14], [-6.03, 5.81, 8.41], [-6.03, 5.81, 11.21], [-2.01, 3.48, 12.48], [-6.03, 5.81, 15.58], [-4.02, 4.64, 16.85], [-4.02, 4.64, 19.64], [-6.03, 5.81, 20.91], [-4.02, 4.64, 24.02], [-6.03, 3.5, 25.34], [-5.45, -3.01, 28.01], [-3.62, 4.74, 29.69], [-6.03, -3.48, 7.14], [-8.04, -4.64, 8.41], [-8.04, -4.64, 11.21], [-6.03, 3.48, 12.48], [-8.04, -4.64, 15.58], [-8.04, 4.64, 16.85], [-8.04, 4.64, 19.64], [-8.04, -4.64, 20.91], [-8.04, 4.64, 24.02], [-10.01, 3.46, 25.31], [-1.57, 3.91, 28.13], [-7.44, 5.66, 30.01], [-8.04, 0.01, 7.14], [-2.01, 5.81, 8.41], [-2.01, 5.81, 11.21], [-6.03, -3.48, 12.48], [-2.01, 5.81, 15.58], [-8.04, -2.32, 16.85], [-8.04, -2.32, 19.64], [-2.01, 5.81, 20.91], [-8.04, -2.32, 24.02], [-1.99, 3.48, 25.28], [-2.66, -2.2, 27.67], [-7.54, -1.59, 29.03], [-8.04, -6.96, 7.14], [-2.01, -1.15, 8.41], [-2.01, -1.16, 11.21], [-8.04, 0.0, 12.48], [-2.01, -1.16, 15.58], [-2.01, 8.13, 16.85], [-2.01, 8.13, 19.64], [-2.01, -1.16, 20.91], [-2.01, 8.13, 24.02], [-3.97, 6.97, 25.28], [-3.66, 0.79, 27.94], [-2.31, 8.46, 29.88], [-4.61, 4.31, 43.26], [-2.63, 6.02, 43.26], [-2.14, 3.45, 43.26], [-4.13, 1.69, 42.1], [-6.14, 4.01, 41.1], [-3.12, 4.6, 40.63], [-7.65, 3.72, 38.93], [-5.64, 5.46, 38.93], [-5.14, 2.85, 38.93], [-3.13, 4.59, 37.28], [-4.09, 1.8, 36.7], [-6.14, 4.0, 36.2], [-1.69, 4.78, 34.47], [-3.76, 3.06, 34.23], [-4.15, 5.71, 34.58], [-6.07, 4.23, 32.93], [-3.21, 4.87, 32.15], [-3.9, 2.15, 30.93], [-7.63, -4.4, 43.26], [-5.65, -2.68, 43.26], [-7.17, 5.19, 43.26], [-9.16, 3.43, 42.1], [-1.11, 2.27, 41.1], [-6.14, -4.11, 40.63], [-2.62, 1.98, 38.93], [-8.66, -3.24, 38.93], [-8.15, -5.86, 38.93], [-6.14, -4.12, 37.28], [-9.21, 3.48, 36.67], [-1.1, 2.27, 36.29], [-4.65, -3.74, 34.66], [-6.58, -5.57, 34.35], [-7.18, -2.98, 34.46], [-1.2, 2.2, 33.13], [-5.88, -3.89, 32.25], [-9.16, 3.67, 31.43], [-3.61, -0.91, 43.26], [-1.63, 0.8, 43.26], [-3.14, 8.68, 43.26], [-5.14, 6.92, 42.1], [-5.14, -1.21, 41.1], [-2.12, -0.63, 40.63], [-6.65, -1.5, 38.93], [-4.64, 0.24, 38.93], [-4.13, -2.37, 38.93], [-2.12, -0.63, 37.28], [-5.11, 6.9, 36.77], [-5.17, -1.23, 36.25], [-0.49, -0.4, 34.29], [-2.52, -2.1, 34.63], [-3.02, 0.5, 34.62], [-5.02, -1.15, 32.98], [-2.15, -0.77, 32.24], [-5.06, 7.07, 30.68], [-8.64, 0.83, 43.26], [-6.65, 2.54, 43.26], [-6.16, -0.03, 43.26], [-8.15, -1.79, 42.1], [-2.12, 7.5, 41.1], [-7.15, 1.11, 40.63], [-3.63, 7.2, 38.93], [-9.66, 1.98, 38.93], [-9.16, -0.63, 38.93], [-7.15, 1.11, 37.28], [-8.19, -1.86, 36.72], [-2.1, 7.5, 36.19], [-5.63, 1.2, 34.59], [-7.78, -0.37, 34.59], [-8.01, 2.3, 34.55], [-2.17, 7.53, 32.84], [-7.29, 0.75, 32.31], [-8.13, -1.95, 31.76]], "relaxed_positions_A": [[-4.02, 0.01, 7.14], [-6.03, -1.15, 8.41], [-6.03, -1.16, 11.21], [-4.02, 6.97, 12.48], [-6.03, -1.16, 15.58], [-4.02, -2.32, 16.85], [-4.02, -2.32, 19.64], [-6.03, -1.16, 20.91], [-4.02, -2.32, 24.02], [-6.05, -3.51, 25.29], [-8.02, 0.65, 27.99], [-4.02, -0.62, 30.54], [-6.03, 3.49, 7.14], [-8.04, 2.33, 8.41], [-8.04, 2.32, 11.21], [-4.02, 0.0, 12.48], [-8.04, 2.32, 15.58], [-6.03, 1.16, 16.85], [-6.03, 1.16, 19.64], [-8.04, 2.32, 20.91], [-6.03, 1.16, 24.02], [-8.1, -0.0, 25.27], [-0.68, 0.14, 28.03], [-6.59, 2.65, 30.84], [-2.01, 3.49, 7.14], [-4.02, 2.33, 8.41], [-4.02, 2.32, 11.21], [0.0, 0.0, 12.48], [-4.02, 2.32, 15.58], [-2.01, 1.16, 16.85], [-2.01, 1.16, 19.64], [-4.02, 2.32, 20.91], [-2.01, 1.16, 24.02], [-4.06, -0.03, 25.3], [-5.87, 2.48, 28.04], [-1.02, 2.07, 30.55], [-4.02, 6.97, 7.14], [-6.03, 5.81, 8.41], [-6.03, 5.81, 11.21], [-2.01, 3.48, 12.48], [-6.03, 5.81, 15.58], [-4.02, 4.64, 16.85], [-4.02, 4.64, 19.64], [-6.03, 5.81, 20.91], [-4.02, 4.64, 24.02], [-6.03, 3.52, 25.37], [-5.39, -3.06, 28.01], [-3.61, 4.61, 29.79], [-6.03, -3.48, 7.14], [-8.04, -4.64, 8.41], [-8.04, -4.64, 11.21], [-6.03, 3.48, 12.48], [-8.04, -4.64, 15.58], [-8.04, 4.64, 16.85], [-8.04, 4.64, 19.64], [-8.04, -4.64, 20.91], [-8.04, 4.64, 24.02], [-10.03, 3.45, 25.28], [-1.65, 3.67, 28.14], [-7.17, 5.97, 30.29], [-8.04, 0.01, 7.14], [-2.01, 5.81, 8.41], [-2.01, 5.81, 11.21], [-6.03, -3.48, 12.48], [-2.01, 5.81, 15.58], [-8.04, -2.32, 16.85], [-8.04, -2.32, 19.64], [-2.01, 5.81, 20.91], [-8.04, -2.32, 24.02], [-2.0, 3.49, 25.27], [-2.8, -1.95, 27.41], [-7.59, -1.78, 28.99], [-8.04, -6.96, 7.14], [-2.01, -1.15, 8.41], [-2.01, -1.16, 11.21], [-8.04, 0.0, 12.48], [-2.01, -1.16, 15.58], [-2.01, 8.13, 16.85], [-2.01, 8.13, 19.64], [-2.01, -1.16, 20.91], [-2.01, 8.13, 24.02], [-3.97, 6.93, 25.29], [-3.47, 0.92, 28.08], [-1.92, 8.48, 29.77], [-4.7, 4.38, 43.34], [-2.72, 6.09, 43.34], [-2.22, 3.52, 43.34], [-4.22, 1.76, 42.18], [-6.23, 4.08, 41.18], [-3.21, 4.66, 40.71], [-7.74, 3.79, 39.01], [-5.73, 5.53, 39.01], [-5.22, 2.92, 39.01], [-3.21, 4.66, 37.36], [-4.17, 1.85, 36.74], [-6.21, 4.05, 36.08], [-1.75, 4.82, 34.61], [-3.9, 3.22, 34.22], [-4.16, 5.88, 34.66], [-5.99, 4.79, 32.72], [-3.12, 5.01, 32.21], [-3.94, 2.08, 31.51], [-7.72, -4.33, 43.34], [-5.73, -2.61, 43.34], [-7.25, 5.26, 43.34], [-9.24, 3.5, 42.18], [-1.2, 2.34, 41.18], [-6.23, -4.04, 40.71], [-2.71, 2.05, 39.01], [-8.74, -3.17, 39.01], [-8.24, -5.79, 39.01], [-6.23, -4.05, 37.36], [-9.28, 3.56, 36.75], [-1.21, 2.33, 36.4], [-4.72, -3.65, 34.73], [-6.5, -5.61, 34.38], [-7.26, -3.01, 34.73], [-1.11, 2.34, 33.28], [-6.3, -3.73, 32.35], [-9.16, 3.59, 31.67], [-3.69, -0.85, 43.34], [-1.71, 0.87, 43.34], [-3.23, 8.75, 43.34], [-5.22, 6.99, 42.18], [-5.22, -1.14, 41.18], [-2.2, -0.56, 40.71], [-6.73, -1.43, 39.01], [-4.72, 0.31, 39.01], [-4.22, -2.3, 39.01], [-2.2, -0.56, 37.36], [-5.19, 6.96, 36.86], [-5.24, -1.1, 36.31], [-0.58, -0.26, 34.4], [-2.63, -1.92, 34.79], [-3.11, 0.68, 34.53], [-5.08, -1.21, 33.05], [-2.17, -0.73, 32.27], [-4.55, 7.34, 30.31], [-8.72, 0.9, 43.34], [-6.74, 2.61, 43.34], [-6.25, 0.04, 43.34], [-8.24, -1.72, 42.18], [-2.2, 7.56, 41.18], [-7.23, 1.18, 40.71], [-3.71, 7.27, 39.01], [-9.75, 2.05, 39.01], [-9.24, -0.56, 39.01], [-7.23, 1.18, 37.36], [-8.28, -1.74, 36.84], [-2.15, 7.58, 36.3], [-5.72, 1.28, 34.59], [-7.79, -0.4, 34.6], [-8.18, 2.21, 34.66], [-2.31, 7.6, 33.03], [-7.35, 0.87, 32.36], [-8.26, -1.75, 31.77]], "largest_force_eV_per_A": 0.05}, "notes_on_the_results": {"warnings": ["The joined cell has rearranged, moving an atom of Se in InSe by 2.2 Å and an atom of Y in YPt₂ by 1.6 Å, and another search could end elsewhere.", "The crystals have begun to react or mix, and the values include that. These atoms have lost at least half of their shortest bonds to their own crystal, and are bonded to the other: 4 Se of InSe (from In to Pt) and 1 Y of YPt₂ (from Pt to Se)."]}, "run_times": ["structure search with the learned potential PET-MAD and D3 (156 atoms): 373 s on 16 vCPUs (AMD EPYC).", "r²SCAN+rVV10 potentials and edges of a bulk crystal in our DFT code (4 atoms): 8 s on 16 vCPUs (Intel Xeon).", "HSE06 band edges of a bulk crystal in our DFT code (4 atoms): 13 s on 16 vCPUs (AMD EPYC).", "r²SCAN+rVV10 relaxation of a slab in our DFT code, 6 runs (72 to 156 atoms): 44 to 1,042 s each on 16 vCPUs (AMD EPYC, Intel Xeon).", "r²SCAN+rVV10 single point of a slab in our DFT code, 3 runs (156 atoms): 262 to 714 s each on 60 vCPUs (AMD EPYC, Intel Xeon).", "r²SCAN+rVV10 single point of a slab in our DFT code, 3 runs (72 to 84 atoms): 50 to 193 s each on 16 vCPUs (AMD EPYC, Intel Xeon).", "r²SCAN+rVV10 relaxation of a slab in our DFT code (72 atoms): 650 s on 16 vCPUs (Intel Xeon).", "r²SCAN+rVV10 single point of a slab in our DFT code (72 atoms): 389 s on 16 vCPUs (AMD EPYC)."]}